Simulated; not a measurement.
{"formula": "BaSc2Ge3O10", "space_group": "P2_1/m", "property": "infrared spectrum", "method": {"name": "r²SCAN, from the harmonic vibrations at Γ and the Born charges", "program": "dft", "known_error": "In our tests of r²SCAN on 200 measured infrared and Raman lines of 41 crystals, half of the frequencies were within 1.6% and nine in ten within 7%, soft ones worst, but no intensity was compared with a measurement."}, "notes": ["By symmetry, the optical modes are 26Ag + 22Bg, seen in Raman spectra alone; and 21Au + 24Bu, seen in infrared spectra alone.", "Only a few kinds of bond are examined in naming a mode's motion, so it may also stretch others.", "The lines are at their harmonic, transverse frequencies. Stability away from Γ wasn't calculated. Intensities are areas, averaged over directions and for a mole of the formula as it's written. A relative one has the largest as 100, and is null where symmetry forbids the line. Brackets give the direction of the field that is absorbed. Only the main shares of the kinetic energy are given.", "The remaining notes are on the crystal's structure and ground state.", "The gap in r²SCAN is typically 20 to 30% too narrow, by our tests."], "caution": "Some of these results are doubtful; see the notes after them.", "structure": {"cell": {"a": 5.455, "b": 12.153, "c": 6.725, "beta": 107.66}, "sites": [["Ba", "2e", 0.2216, 0.25, 0.4681], ["Sc", "4f", 0.1408, 0.6043, 0.169], ["Ge", "2e", 0.4353, 0.25, 0.0204], ["Ge", "4f", 0.3028, 0.5434, 0.7011], ["O", "2e", 0.1229, 0.25, 0.8504], ["O", "2e", 0.7026, 0.25, 0.9314], ["O", "4f", 0.1122, 0.5344, 0.8704], ["O", "4f", 0.122, 0.606, 0.4709], ["O", "4f", 0.4394, 0.1378, 0.1873], ["O", "4f", 0.4707, 0.0767, 0.695]], "relaxed_in": "r²SCAN", "starting_structure": "a guess, made by putting other elements into another crystal's structure, and relaxing or resizing it with learned potentials"}, "values": {"infrared_active_lines": 45, "strongest_line_cm-1": 690, "its_intensity_km_per_mol": 1500, "total_intensity_km_per_mol": 12178, "highest_polar_longitudinal_frequency_cm-1": 892, "lines": [{"frequency_cm-1": 60, "symmetry": "Ag", "relative_intensity": null, "raman_active": true, "kinetic_energy": "Ba 83%"}, {"frequency_cm-1": 69, "symmetry": "Au (∥ b)", "relative_intensity": 2, "raman_active": false, "kinetic_energy": "O 48%, Ge 32%", "motion": "turns Ge₃O₁₀ groups"}, {"frequency_cm-1": 78, "symmetry": "Bu (⊥ b)", "relative_intensity": 6, "raman_active": false, "kinetic_energy": "Ba 66%, O 19%"}, {"frequency_cm-1": 83, "symmetry": "Ag", "relative_intensity": null, "raman_active": true, "kinetic_energy": "Ba 53%, Ge 24%, O 16%"}, {"frequency_cm-1": 84, "symmetry": "Au (∥ b)", "relative_intensity": 0, "raman_active": false, "kinetic_energy": "O 50%, Ge 27%"}, {"frequency_cm-1": 85, "symmetry": "Bg", "relative_intensity": null, "raman_active": true, "kinetic_energy": "Ba 51%, Ge 30%, O 17%"}, {"frequency_cm-1": 102, "symmetry": "Ag", "relative_intensity": null, "raman_active": true, "kinetic_energy": "Ge 42%, O 37%"}, {"frequency_cm-1": 112, "symmetry": "Bg", "relative_intensity": null, "raman_active": true, "kinetic_energy": "Ge 48%, O 36%"}, {"frequency_cm-1": 113, "symmetry": "Au (∥ b)", "relative_intensity": 3, "raman_active": false, "kinetic_energy": "Ba 55%, O 17%"}, {"frequency_cm-1": 113, "symmetry": "Bu (⊥ b)", "relative_intensity": 6, "raman_active": false, "kinetic_energy": "Ba 49%, O 29%, Ge 17%"}, {"frequency_cm-1": 122, "symmetry": "Ag", "relative_intensity": null, "raman_active": true, "kinetic_energy": "Ge 34%, O 33%, Ba 22%"}, {"frequency_cm-1": 122, "symmetry": "Au (∥ b)", "relative_intensity": 0, "raman_active": false, "kinetic_energy": "O 40%, Ge 40%, Sc 17%"}, {"frequency_cm-1": 125, "symmetry": "Bg", "relative_intensity": null, "raman_active": true, "kinetic_energy": "O 64%, Ba 21%", "motion": "bends Ge₃O₁₀ groups"}, {"frequency_cm-1": 134, "symmetry": "Bg", "relative_intensity": null, "raman_active": true, "kinetic_energy": "O 49%, Ge 37%"}, {"frequency_cm-1": 143, "symmetry": "Ag", "relative_intensity": null, "raman_active": true, "kinetic_energy": "O 58%, Ge 36%", "motion": "shifts Ge₃O₁₀ groups"}, {"frequency_cm-1": 145, "symmetry": "Bu (⊥ b)", "relative_intensity": 0, "raman_active": false, "kinetic_energy": "O 47%, Ba 26%, Ge 23%"}, {"frequency_cm-1": 159, "symmetry": "Ag", "relative_intensity": null, "raman_active": true, "kinetic_energy": "O 55%, Ba 18%, Ge 17%", "motion": "bends Ge₃O₁₀ groups"}, {"frequency_cm-1": 160, "symmetry": "Bu (⊥ b)", "relative_intensity": 3, "raman_active": false, "kinetic_energy": "O 39%, Ge 35%, Sc 22%", "motion": "bends Ge₃O₁₀ groups"}, {"frequency_cm-1": 168, "symmetry": "Bg", "relative_intensity": null, "raman_active": true, "kinetic_energy": "O 40%, Ge 30%, Sc 27%"}, {"frequency_cm-1": 182, "symmetry": "Bu (⊥ b)", "relative_intensity": 1, "raman_active": false, "kinetic_energy": "O 54%, Ge 41%", "motion": "bends Ge₃O₁₀ groups"}, {"frequency_cm-1": 185, "symmetry": "Ag", "relative_intensity": null, "raman_active": true, "kinetic_energy": "Ge 53%, O 31%, Sc 15%"}, {"frequency_cm-1": 185, "symmetry": "Bg", "relative_intensity": null, "raman_active": true, "kinetic_energy": "Sc 42%, Ge 34%, O 22%"}, {"frequency_cm-1": 204, "symmetry": "Au (∥ b)", "relative_intensity": 0, "raman_active": false, "kinetic_energy": "Sc 49%, O 30%, Ge 20%"}, {"frequency_cm-1": 209, "symmetry": "Bu (⊥ b)", "relative_intensity": 4, "raman_active": false, "kinetic_energy": "O 60%, Ge 31%", "motion": "bends Ge₃O₁₀ groups"}, {"frequency_cm-1": 215, "symmetry": "Bg", "relative_intensity": null, "raman_active": true, "kinetic_energy": "O 55%, Ge 23%, Sc 21%", "motion": "bends Ge₃O₁₀ groups"}, {"frequency_cm-1": 219, "symmetry": "Au (∥ b)", "relative_intensity": 13, "raman_active": false, "kinetic_energy": "O 78%", "motion": "bends Ge₃O₁₀ groups"}, {"frequency_cm-1": 230, "symmetry": "Ag", "relative_intensity": null, "raman_active": true, "kinetic_energy": "Ge 49%, O 34%, Sc 15%", "motion": "bends Ge₃O₁₀ groups"}, {"frequency_cm-1": 232, "symmetry": "Bg", "relative_intensity": null, "raman_active": true, "kinetic_energy": "Sc 52%, O 42%"}, {"frequency_cm-1": 232, "symmetry": "Bu (⊥ b)", "relative_intensity": 5, "raman_active": false, "kinetic_energy": "O 58%, Ge 38%", "motion": "bends Ge₃O₁₀ groups"}, {"frequency_cm-1": 234, "symmetry": "Au (∥ b)", "relative_intensity": 13, "raman_active": false, "kinetic_energy": "O 71%, Sc 17%", "motion": "bends Ge₃O₁₀ groups"}, {"frequency_cm-1": 239, "symmetry": "Ag", "relative_intensity": null, "raman_active": true, "kinetic_energy": "O 76%", "motion": "bends Ge₃O₁₀ groups"}, {"frequency_cm-1": 242, "symmetry": "Bu (⊥ b)", "relative_intensity": 22, "raman_active": false, "kinetic_energy": "O 61%, Sc 31%", "motion": "bends Ge₃O₁₀ groups"}, {"frequency_cm-1": 243, "symmetry": "Au (∥ b)", "relative_intensity": 0, "raman_active": false, "kinetic_energy": "Ge 47%, O 38%", "motion": "bends Ge₃O₁₀ groups"}, {"frequency_cm-1": 243, "symmetry": "Ag", "relative_intensity": null, "raman_active": true, "kinetic_energy": "O 56%, Sc 25%, Ge 19%", "motion": "bends Ge₃O₁₀ groups"}, {"frequency_cm-1": 250, "symmetry": "Bg", "relative_intensity": null, "raman_active": true, "kinetic_energy": "Sc 42%, O 34%, Ge 24%"}, {"frequency_cm-1": 266, "symmetry": "Bu (⊥ b)", "relative_intensity": 23, "raman_active": false, "kinetic_energy": "O 64%, Ge 26%", "motion": "bends Ge₃O₁₀ groups"}, {"frequency_cm-1": 268, "symmetry": "Au (∥ b)", "relative_intensity": 8, "raman_active": false, "kinetic_energy": "O 79%", "motion": "bends Ge₃O₁₀ groups"}, {"frequency_cm-1": 283, "symmetry": "Bu (⊥ b)", "relative_intensity": 27, "raman_active": false, "kinetic_energy": "O 46%, Ge 27%, Sc 26%", "motion": "bends Ge₃O₁₀ groups"}, {"frequency_cm-1": 286, "symmetry": "Ag", "relative_intensity": null, "raman_active": true, "kinetic_energy": "O 46%, Ge 28%, Sc 26%", "motion": "bends Ge₃O₁₀ groups"}, {"frequency_cm-1": 297, "symmetry": "Ag", "relative_intensity": null, "raman_active": true, "kinetic_energy": "O 57%, Sc 34%", "motion": "bends Ge₃O₁₀ groups"}, {"frequency_cm-1": 297, "symmetry": "Au (∥ b)", "relative_intensity": 3, "raman_active": false, "kinetic_energy": "O 43%, Sc 33%, Ge 23%"}, {"frequency_cm-1": 297, "symmetry": "Bg", "relative_intensity": null, "raman_active": true, "kinetic_energy": "O 69%, Ge 19%", "motion": "bends Ge₃O₁₀ groups"}, {"frequency_cm-1": 303, "symmetry": "Bu (⊥ b)", "relative_intensity": 4, "raman_active": false, "kinetic_energy": "O 56%, Sc 30%", "motion": "bends Ge₃O₁₀ groups"}, {"frequency_cm-1": 322, "symmetry": "Ag", "relative_intensity": null, "raman_active": true, "kinetic_energy": "O 66%, Sc 29%", "motion": "bends Ge₃O₁₀ groups"}, {"frequency_cm-1": 323, "symmetry": "Bg", "relative_intensity": null, "raman_active": true, "kinetic_energy": "O 70%, Sc 23%", "motion": "bends Ge₃O₁₀ groups"}, {"frequency_cm-1": 333, "symmetry": "Ag", "relative_intensity": null, "raman_active": true, "kinetic_energy": "O 47%, Sc 30%, Ge 23%", "motion": "bends Ge₃O₁₀ groups"}, {"frequency_cm-1": 337, "symmetry": "Bu (⊥ b)", "relative_intensity": 14, "raman_active": false, "kinetic_energy": "O 68%, Sc 25%", "motion": "bends Ge₃O₁₀ groups"}, {"frequency_cm-1": 341, "symmetry": "Au (∥ b)", "relative_intensity": 19, "raman_active": false, "kinetic_energy": "O 73%, Sc 20%", "motion": "bends Ge₃O₁₀ groups"}, {"frequency_cm-1": 351, "symmetry": "Bg", "relative_intensity": null, "raman_active": true, "kinetic_energy": "O 75%", "motion": "bends Ge₃O₁₀ groups"}, {"frequency_cm-1": 356, "symmetry": "Bu (⊥ b)", "relative_intensity": 37, "raman_active": false, "kinetic_energy": "O 64%, Sc 24%", "motion": "bends Ge₃O₁₀ groups"}, {"frequency_cm-1": 359, "symmetry": "Au (∥ b)", "relative_intensity": 3, "raman_active": false, "kinetic_energy": "O 47%, Sc 35%, Ge 18%", "motion": "stretches Sc–O"}, {"frequency_cm-1": 365, "symmetry": "Ag", "relative_intensity": null, "raman_active": true, "kinetic_energy": "O 70%, Sc 21%", "motion": "bends Ge₃O₁₀ groups"}, {"frequency_cm-1": 368, "symmetry": "Au (∥ b)", "relative_intensity": 1, "raman_active": false, "kinetic_energy": "O 76%, Sc 16%", "motion": "bends Ge₃O₁₀ groups"}, {"frequency_cm-1": 376, "symmetry": "Bu (⊥ b)", "relative_intensity": 46, "raman_active": false, "kinetic_energy": "O 75%, Ge 17%", "motion": "bends Ge₃O₁₀ groups"}, {"frequency_cm-1": 378, "symmetry": "Ag", "relative_intensity": null, "raman_active": true, "kinetic_energy": "O 80%, Ge 15%", "motion": "bends Ge₃O₁₀ groups"}, {"frequency_cm-1": 379, "symmetry": "Bg", "relative_intensity": null, "raman_active": true, "kinetic_energy": "O 79%, Ge 16%", "motion": "bends Ge₃O₁₀ groups"}, {"frequency_cm-1": 387, "symmetry": "Bu (⊥ b)", "relative_intensity": 39, "raman_active": false, "kinetic_energy": "Sc 45%, O 42%", "motion": "stretches Sc–O"}, {"frequency_cm-1": 395, "symmetry": "Bg", "relative_intensity": null, "raman_active": true, "kinetic_energy": "O 70%, Sc 21%", "motion": "bends Ge₃O₁₀ groups"}, {"frequency_cm-1": 407, "symmetry": "Ag", "relative_intensity": null, "raman_active": true, "kinetic_energy": "O 60%, Sc 27%", "motion": "bends Ge₃O₁₀ groups"}, {"frequency_cm-1": 415, "symmetry": "Bg", "relative_intensity": null, "raman_active": true, "kinetic_energy": "O 83%", "motion": "bends Ge₃O₁₀ groups"}, {"frequency_cm-1": 416, "symmetry": "Au (∥ b)", "relative_intensity": 84, "raman_active": false, "kinetic_energy": "O 80%, Sc 17%", "motion": "bends Ge₃O₁₀ groups"}, {"frequency_cm-1": 441, "symmetry": "Ag", "relative_intensity": null, "raman_active": true, "kinetic_energy": "O 85%", "motion": "bends Ge₃O₁₀ groups"}, {"frequency_cm-1": 452, "symmetry": "Au (∥ b)", "relative_intensity": 7, "raman_active": false, "kinetic_energy": "O 83%", "motion": "bends Ge₃O₁₀ groups"}, {"frequency_cm-1": 460, "symmetry": "Bg", "relative_intensity": null, "raman_active": true, "kinetic_energy": "O 84%", "motion": "bends Ge₃O₁₀ groups"}, {"frequency_cm-1": 478, "symmetry": "Bu (⊥ b)", "relative_intensity": 29, "raman_active": false, "kinetic_energy": "O 83%", "motion": "bends Ge₃O₁₀ groups"}, {"frequency_cm-1": 482, "symmetry": "Ag", "relative_intensity": null, "raman_active": true, "kinetic_energy": "O 77%", "motion": "bends Ge₃O₁₀ groups"}, {"frequency_cm-1": 502, "symmetry": "Bu (⊥ b)", "relative_intensity": 50, "raman_active": false, "kinetic_energy": "O 76%, Sc 15%", "motion": "bends Ge₃O₁₀ groups"}, {"frequency_cm-1": 508, "symmetry": "Au (∥ b)", "relative_intensity": 4, "raman_active": false, "kinetic_energy": "O 72%, Ge 27%"}, {"frequency_cm-1": 515, "symmetry": "Bg", "relative_intensity": null, "raman_active": true, "kinetic_energy": "O 74%, Ge 25%", "motion": "stretches Ge–O"}, {"frequency_cm-1": 523, "symmetry": "Au (∥ b)", "relative_intensity": 3, "raman_active": false, "kinetic_energy": "O 91%"}, {"frequency_cm-1": 525, "symmetry": "Ag", "relative_intensity": null, "raman_active": true, "kinetic_energy": "O 75%, Ge 25%", "motion": "stretches Ge–O symmetrically"}, {"frequency_cm-1": 536, "symmetry": "Bu (⊥ b)", "relative_intensity": 11, "raman_active": false, "kinetic_energy": "O 79%, Ge 17%", "motion": "stretches Ge–O symmetrically"}, {"frequency_cm-1": 543, "symmetry": "Bg", "relative_intensity": null, "raman_active": true, "kinetic_energy": "O 82%", "motion": "bends Ge₃O₁₀ groups"}, {"frequency_cm-1": 690, "symmetry": "Au (∥ b)", "relative_intensity": 1, "raman_active": false, "kinetic_energy": "O 85%, Ge 15%", "motion": "stretches Ge–O antisymmetrically"}, {"frequency_cm-1": 690, "symmetry": "Bu (⊥ b)", "relative_intensity": 100, "raman_active": false, "kinetic_energy": "O 84%, Ge 16%", "motion": "stretches Ge–O antisymmetrically"}, {"frequency_cm-1": 726, "symmetry": "Ag", "relative_intensity": null, "raman_active": true, "kinetic_energy": "O 83%, Ge 17%", "motion": "stretches Ge–O"}, {"frequency_cm-1": 732, "symmetry": "Bu (⊥ b)", "relative_intensity": 68, "raman_active": false, "kinetic_energy": "O 84%, Ge 16%", "motion": "stretches Ge–O"}, {"frequency_cm-1": 744, "symmetry": "Bg", "relative_intensity": null, "raman_active": true, "kinetic_energy": "O 87%", "motion": "stretches Ge–O antisymmetrically"}, {"frequency_cm-1": 753, "symmetry": "Au (∥ b)", "relative_intensity": 35, "raman_active": false, "kinetic_energy": "O 93%", "motion": "stretches Ge–O"}, {"frequency_cm-1": 760, "symmetry": "Ag", "relative_intensity": null, "raman_active": true, "kinetic_energy": "O 85%, Ge 15%", "motion": "stretches Ge–O antisymmetrically"}, {"frequency_cm-1": 764, "symmetry": "Ag", "relative_intensity": null, "raman_active": true, "kinetic_energy": "O 90%", "motion": "stretches Ge–O"}, {"frequency_cm-1": 765, "symmetry": "Bu (⊥ b)", "relative_intensity": 37, "raman_active": false, "kinetic_energy": "O 88%", "motion": "stretches Ge–O"}, {"frequency_cm-1": 774, "symmetry": "Bg", "relative_intensity": null, "raman_active": true, "kinetic_energy": "O 83%, Ge 17%", "motion": "stretches Ge–O antisymmetrically"}, {"frequency_cm-1": 776, "symmetry": "Ag", "relative_intensity": null, "raman_active": true, "kinetic_energy": "O 84%, Ge 16%", "motion": "stretches Ge–O antisymmetrically"}, {"frequency_cm-1": 785, "symmetry": "Bg", "relative_intensity": null, "raman_active": true, "kinetic_energy": "O 93%", "motion": "stretches Ge–O"}, {"frequency_cm-1": 803, "symmetry": "Au (∥ b)", "relative_intensity": 36, "raman_active": false, "kinetic_energy": "O 83%, Ge 17%", "motion": "stretches Ge–O antisymmetrically"}, {"frequency_cm-1": 815, "symmetry": "Bu (⊥ b)", "relative_intensity": 0, "raman_active": false, "kinetic_energy": "O 94%", "motion": "stretches Ge–O symmetrically"}, {"frequency_cm-1": 825, "symmetry": "Ag", "relative_intensity": null, "raman_active": true, "kinetic_energy": "O 95%", "motion": "stretches Ge–O symmetrically"}, {"frequency_cm-1": 837, "symmetry": "Bu (⊥ b)", "relative_intensity": 31, "raman_active": false, "kinetic_energy": "O 86%", "motion": "stretches Ge–O antisymmetrically"}, {"frequency_cm-1": 837, "symmetry": "Au (∥ b)", "relative_intensity": 11, "raman_active": false, "kinetic_energy": "O 95%", "motion": "stretches Ge–O antisymmetrically"}, {"frequency_cm-1": 857, "symmetry": "Bg", "relative_intensity": null, "raman_active": true, "kinetic_energy": "O 93%", "motion": "stretches Ge–O antisymmetrically"}, {"frequency_cm-1": 876, "symmetry": "Ag", "relative_intensity": null, "raman_active": true, "kinetic_energy": "O 96%", "motion": "stretches Ge–O"}, {"frequency_cm-1": 883, "symmetry": "Bu (⊥ b)", "relative_intensity": 3, "raman_active": false, "kinetic_energy": "O 92%", "motion": "stretches Ge–O"}]}, "ground_state": {"method": "r²SCAN", "program": "dft", "energy_above_hull_meV_per_atom": 0, "magnetic_order": "none"}, "notes_on_the_results": {"notes": ["The second strongest line, at 416 cm⁻¹, is 84% as strong as the strongest, so a small error could make them change places.", "The Born charges, as means over directions and each element's atoms, are 2.74 for Ba, 3.81 for Sc, 3.46 for Ge and −2.07 for O. A line's dipole needn't follow from the mean Born charges, since their principal values run from −3.09 to −1.25 for O."]}, "run_times": {"this_property": ["r²SCAN DFPT Γ-point phonons, permittivity and Born charges with their ground state (32 atoms, 24 k-points, further k-points of its own for the field's response): 1.8 min on 16 vCPUs (AMD EPYC)."]}}